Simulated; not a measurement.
{"formula": "ZnTa2(P2O7)3", "space_group": "P2_1/c", "property": "effective masses", "method": {"name": "r²SCAN without spin–orbit coupling or phonons, as the bare bands' conductivity masses, averaged over each edge's carriers at 300 K", "program": "The DFT code and BoltzTraP2 26.3.1"}, "notes": ["A carrier's mass is the harmonic mean over directions.", "The distance to the next band is the least at one k-point, among the states within 0.1 eV of the edge.", "Spin–orbit coupling on its heavy atoms can change the masses markedly.", "Values are capped at 50 mₑ. A heavier mass is only rough, and the interpolation's noise can make it far too light.", "The remaining notes are on the crystal's structure and ground state.", "In a wide-gap oxide of Ti, V, Nb, Ta, Mo or W, the gap in r²SCAN is typically 0 to 15% below the measured edge of absorption, by our tests.", "With spin–orbit coupling a gap in r²SCAN is usually too narrow, so it needn't be nearer the real one than the gap without."], "caution": "Some of these results are doubtful; see the notes after them.", "structure": {"cell": {"a": 6.539, "b": 7.908, "c": 16.585, "beta": 112.21}, "sites": [["Zn", "2a", 0, 0, 0], ["Ta", "4e", 0.2946, 0.0231, 0.3332], ["P", "4e", 0.1809, 0.6031, 0.3383], ["P", "4e", 0.206, 0.1168, 0.5194], ["P", "4e", 0.446, 0.6077, 0.6646], ["O", "2c", 0, 0, 0.5], ["O", "4e", -0.0074, 0.0775, 0.2553], ["O", "4e", 0.1392, 0.4996, 0.404], ["O", "4e", 0.1697, 0.2155, 0.05], ["O", "4e", 0.2035, 0.7049, 0.8558], ["O", "4e", 0.2421, 0.1146, 0.4327], ["O", "4e", 0.2729, 0.6354, 0.5779], ["O", "4e", 0.3576, 0.576, 0.737], ["O", "4e", 0.3874, 0.245, 0.3059], ["O", "4e", 0.399, 0.022, 0.5878], ["O", "4e", 0.4092, 0.5573, 0.3297]], "relaxed_in": "r²SCAN", "starting_structure": "a guess, made by putting other elements into another crystal's structure, and relaxing or resizing it with learned potentials"}, "values": {"electron_mass_mₑ": 8.1, "electron_masses_by_direction_mₑ": {"along b": 4.0, "at 10° from the normal to the ab plane": 10, "at 10° from a": 45}, "electron_density_of_states_mass_mₑ": 8.3, "effective_density_of_conduction_states_at_300_K_per_cm3": 6e+20, "conduction_bottom_at": "Γ", "distance_to_the_next_conduction_band_eV": 0.0, "hole_mass_mₑ": 18, "hole_masses_by_direction_mₑ": {"along b": 9.4, "at 11° from a": 21, "at 11° from the normal to the ab plane": "over 50"}, "hole_density_of_states_mass_mₑ": 17, "effective_density_of_valence_states_at_300_K_per_cm3": 1.8e+21, "valence_top_at": "Γ", "distance_to_the_next_valence_band_eV": 0.0}, "ground_state": {"method": "r²SCAN", "program": "dft", "energy_above_hull_meV_per_atom": 0, "magnetic_order": "none"}, "notes_on_the_results": {"notes": ["Holes, whose edge lies at Γ: 9.39 mₑ along b, 21.4 at 11° from a and 92 at 11° from the normal to the ab plane, with a harmonic mean of 18.3. Their density-of-states mass, with all bands and valleys, is 17.0 mₑ. At the edge's own wavevector, the next band lies 0.06 eV lower. Among the states within 0.1 eV of the edge, that vertical distance falls to zero.", "The remaining notes are on the crystal's structure and ground state.", "The ground state's band edges weren't searched for again with spin–orbit coupling, so its gap with that may be too wide."], "on_the_method": {"known_error": "We have no test on bands as narrow as its electrons' and holes', whose masses depend strongly on the functional, and whose real carriers often hop as small polarons."}}, "run_times": {"this_property": ["r²SCAN single point with band energies, 5 runs (60 atoms, 12 k-points): from 19 s (bands at 17 k-points) to 2.1 min (bands at 320 k-points) on 16 vCPUs (AMD EPYC), summing to 6.2 min.", "BoltzTraP2, band interpolation and Boltzmann transport (60 atoms, 18 bands, 192 irreducible k-points): 6 s on 4 vCPUs (AMD EPYC).", "Together these used 1.7 vCPU-hours."]}}